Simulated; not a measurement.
{"formula": "Sr4Al5", "space_group": "P6_3/mmc", "property": "Bader charges", "method": {"name": "r²SCAN, with Bader's analysis of the density", "program": "our DFT code", "known_error": "In our tests on over 100 crystals, our DFT code's and VASP's mean charges of an element differed by 0.01 e in the median, and by about 0.3 e at most, in perchlorates, where our DFT code's match a calculation with all the electrons."}, "notes": ["Sites are numbered by element in the order of the structure's list, and are given only where an element's atoms differ by 0.05 e or more.", "A Bader charge is not an oxidation state: in a salt it's usually smaller, and in an alloy it also counts how the atoms share the space.", "Our own script averages the atoms' charges, and gives any maximum of the density on a bond between two like atoms of a non-metal or metalloid to those atoms.", "Electrons between the atoms, as in an electride, count as an atom's unless the density has a maximum there."], "structure": {"cell": {"a": 5.879, "c": 17.274}, "sites": [["Sr", "4e", 0, 0, 0.1437], ["Sr", "4f", "1/3", "2/3", 0.0674], ["Al", "4f", "1/3", "2/3", 0.6281], ["Al", "6h", 0.4941, 0.9882, 0.25]], "relaxed_in": "r²SCAN", "starting_structure": "a guess, made by putting other elements into another crystal's structure, and relaxing or resizing it with learned potentials"}, "values": {"mean_charges_e": {"Sr": 1.18, "Al": -0.94}, "charges_of_unlike_sites_e": {"Al1": -1.44, "Al2": -0.61}, "mean_basin_volumes_Å3": {"Sr": 23.9, "Al": 32.6}}, "ground_state": {"method": "r²SCAN", "program": "our DFT code", "energy_above_hull_meV_per_atom": 0, "magnetic_order": "none"}, "run_times": {"this_property": ["Our DFT code, r²SCAN single point with Bader charges (18 atoms, 243 k-points): 8 s on 16 vCPUs (AMD EPYC)."]}}